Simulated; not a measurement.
{"series": "On NiF₂(110), one Ni atom takes one NH₃ after another", "what_changes": "their number", "about": "These values are gathered from the members' own records, and the series may have further members that aren't given here. A pair of members is compared in the methods that have both. The methods disagree on it if two put it in opposite orders, each by more than any stated margin, and it's otherwise too close to tell if one is within that margin. Signs are counted likewise. A percentage is null where the mean size is within the margin. Agreement between methods doesn't show that they're right.", "quantities": [{"quantity": "the energy to take up the last ligand, in eV", "methods_and_checks": ["A model of a step in thermal atomic layer etching. Materials and reagents are varied systematically, so this pair needn't be a known or workable etch. Each value is the energy of its equation's right side less the left, so a large positive one is a very unfavourable step. What isn't in square brackets is a gas. Each gas is the one written molecule, though some would condense or form dimers, as those of Al and Ga do strongly. Plane-wave PAW DFT, with no zero-point terms. Learned potentials proposed the structures, r²SCAN+rVV10 converged them, and any other method is a single point on those. RPBE has no dispersion term, so can put a state that dispersion binds, as it does a large adsorbed molecule, far too high. This sort of step hasn't been checked against measurements on surfaces. With two or more ligands on the atom, one search alone can miss a far lower form. "], "members": [{"member": "1", "note": "[surface] + NH₃ → [Ni with 1 NH₃].", "r²SCAN+rVV10": -1.85, "HSE06-D3(BJ)": -1.7, "rev-vdW-DF2": -1.73, "RPBE": -1.2, "ωB97M-V": -1.75}, {"member": "2", "note": "[Ni with 1 NH₃] + NH₃ → [Ni with 2 NH₃]. With 2 NH₃, a form with a ligand on a neighbouring atom may lie lower. HSE06-D3(BJ) and rev-vdW-DF2 are less sure here. Its own record lists a doubt.", "r²SCAN+rVV10": -0.13, "HSE06-D3(BJ)": -0.08, "rev-vdW-DF2": -0.2, "RPBE": 0.01, "ωB97M-V": -0.15}], "agreement": {"margin": 0.03, "all methods but RPBE": {"on_each_member's_sign": {"agree": 2, "disagree": 0}, "on_each_pair's_order": {"agree": 1, "disagree": 0}}, "all methods": {"on_each_member's_sign": {"agree": 1, "disagree": 0, "too_close_to_tell": 1}, "on_each_pair's_order": {"agree": 1, "disagree": 0}}, "HSE06-D3(BJ) against r²SCAN+rVV10": {"on_each_member's_sign": {"agree": 2, "disagree": 0}, "on_each_pair's_order": {"agree": 1, "disagree": 0}, "mean_difference": 0.1, "mean_absolute_difference_as_percent_of_the_mean_size": 10.1, "mean_absolute_difference_in_changes_between_members_as_percent_of_their_mean_size": 5.8}, "rev-vdW-DF2 against r²SCAN+rVV10": {"on_each_member's_sign": {"agree": 2, "disagree": 0}, "on_each_pair's_order": {"agree": 1, "disagree": 0}, "mean_difference": 0.025, "mean_absolute_difference_as_percent_of_the_mean_size": 9.6, "mean_absolute_difference_in_changes_between_members_as_percent_of_their_mean_size": 11.0}, "ωB97M-V against r²SCAN+rVV10": {"on_each_member's_sign": {"agree": 2, "disagree": 0}, "on_each_pair's_order": {"agree": 1, "disagree": 0}, "mean_difference": 0.04, "mean_absolute_difference_as_percent_of_the_mean_size": 6.1, "mean_absolute_difference_in_changes_between_members_as_percent_of_their_mean_size": 7.0}, "RPBE against r²SCAN+rVV10": {"on_each_member's_sign": {"agree": 1, "disagree": 0, "too_close_to_tell": 1}, "on_each_pair's_order": {"agree": 1, "disagree": 0}, "mean_difference": 0.395, "mean_absolute_difference_as_percent_of_the_mean_size": 39.9, "mean_absolute_difference_in_changes_between_members_as_percent_of_their_mean_size": 29.7}}}, {"quantity": "the energy for the atom to leave with its ligands, in eV", "methods_and_checks": ["A model of a step in thermal atomic layer etching. Materials and reagents are varied systematically, so this pair needn't be a known or workable etch. Each value is the energy of its equation's right side less the left, so a large positive one is a very unfavourable step. What isn't in square brackets is a gas. Each gas is the one written molecule, though some would condense or form dimers, as those of Al and Ga do strongly. Plane-wave PAW DFT, with no zero-point terms. Learned potentials proposed the structures, r²SCAN+rVV10 converged them, and any other method is a single point on those. RPBE has no dispersion term, so can put a state that dispersion binds, as it does a large adsorbed molecule, far too high. This sort of step hasn't been checked against measurements on surfaces. With two or more ligands on the atom, one search alone can miss a far lower form. "], "members": [{"member": "1", "note": "[Ni with 1 NH₃] → [vacancy] + NiF₂(NH₃). In r²SCAN+rVV10 the vacancy can heal by 0.9 eV. HSE06-D3(BJ) is less sure here.", "r²SCAN+rVV10": 6.04, "HSE06-D3(BJ)": 5.49, "rev-vdW-DF2": 4.65, "RPBE": 2.97, "ωB97M-V": 5.96}, {"member": "2", "note": "[Ni with 2 NH₃] → [vacancy] + NiF₂(NH₃)₂. With 2 NH₃, a form with a ligand on a neighbouring atom may lie lower. In r²SCAN+rVV10 another spin of NiF₂(NH₃)₂ lies within 0.3 eV, which the other methods didn't calculate and may prefer. The Ni ion's spin changes, on which methods differ much. In r²SCAN+rVV10 the vacancy can heal by 0.9 eV. HSE06-D3(BJ) and rev-vdW-DF2 are less sure here. Its own record lists a doubt.", "r²SCAN+rVV10": 4.98, "HSE06-D3(BJ)": 4.62, "rev-vdW-DF2": 3.32, "RPBE": 1.96, "ωB97M-V": 5.09}], "agreement": {"margin": 0.03, "all methods but RPBE": {"on_each_member's_sign": {"agree": 2, "disagree": 0}, "on_each_pair's_order": {"agree": 1, "disagree": 0}}, "all methods": {"on_each_member's_sign": {"agree": 2, "disagree": 0}, "on_each_pair's_order": {"agree": 1, "disagree": 0}}, "HSE06-D3(BJ) against r²SCAN+rVV10": {"on_each_member's_sign": {"agree": 2, "disagree": 0}, "on_each_pair's_order": {"agree": 1, "disagree": 0}, "mean_difference": -0.455, "mean_absolute_difference_as_percent_of_the_mean_size": 8.3, "mean_absolute_difference_in_changes_between_members_as_percent_of_their_mean_size": 17.9}, "rev-vdW-DF2 against r²SCAN+rVV10": {"on_each_member's_sign": {"agree": 2, "disagree": 0}, "on_each_pair's_order": {"agree": 1, "disagree": 0}, "mean_difference": -1.53, "mean_absolute_difference_as_percent_of_the_mean_size": 27.7, "mean_absolute_difference_in_changes_between_members_as_percent_of_their_mean_size": 25.5}, "ωB97M-V against r²SCAN+rVV10": {"on_each_member's_sign": {"agree": 2, "disagree": 0}, "on_each_pair's_order": {"agree": 1, "disagree": 0}, "mean_difference": 0.015, "mean_absolute_difference_as_percent_of_the_mean_size": 1.7, "mean_absolute_difference_in_changes_between_members_as_percent_of_their_mean_size": 17.9}, "RPBE against r²SCAN+rVV10": {"on_each_member's_sign": {"agree": 2, "disagree": 0}, "on_each_pair's_order": {"agree": 1, "disagree": 0}, "mean_difference": -3.04, "mean_absolute_difference_as_percent_of_the_mean_size": 55.3, "mean_absolute_difference_in_changes_between_members_as_percent_of_their_mean_size": 4.7}}}, {"quantity": "the energy of the whole removal from this site, in eV", "methods_and_checks": ["A model of a step in thermal atomic layer etching. Materials and reagents are varied systematically, so this pair needn't be a known or workable etch. Each value is the energy of its equation's right side less the left, so a large positive one is a very unfavourable step. What isn't in square brackets is a gas. Each gas is the one written molecule, though some would condense or form dimers, as those of Al and Ga do strongly. Plane-wave PAW DFT, with no zero-point terms. Learned potentials proposed the structures, r²SCAN+rVV10 converged them, and any other method is a single point on those. RPBE has no dispersion term, so can put a state that dispersion binds, as it does a large adsorbed molecule, far too high. This sort of step hasn't been checked against measurements on surfaces. With two or more ligands on the atom, one search alone can miss a far lower form. "], "members": [{"member": "1", "note": "[surface] + NH₃ → [vacancy] + NiF₂(NH₃). In r²SCAN+rVV10 the vacancy can heal by 0.9 eV. HSE06-D3(BJ) is less sure here.", "r²SCAN+rVV10": 4.19, "HSE06-D3(BJ)": 3.79, "rev-vdW-DF2": 2.93, "RPBE": 1.77, "ωB97M-V": 4.21}, {"member": "2", "note": "[surface] + 2 NH₃ → [vacancy] + NiF₂(NH₃)₂. In r²SCAN+rVV10 another spin of NiF₂(NH₃)₂ lies within 0.3 eV, which the other methods didn't calculate and may prefer. The Ni ion's spin changes, on which methods differ much. In r²SCAN+rVV10 the vacancy can heal by 0.9 eV. HSE06-D3(BJ) and rev-vdW-DF2 are less sure here. Its own record lists a doubt.", "r²SCAN+rVV10": 3.0, "HSE06-D3(BJ)": 2.84, "rev-vdW-DF2": 1.4, "RPBE": 0.78, "ωB97M-V": 3.2}], "agreement": {"margin": 0.03, "all methods but RPBE": {"on_each_member's_sign": {"agree": 2, "disagree": 0}, "on_each_pair's_order": {"agree": 1, "disagree": 0}}, "all methods": {"on_each_member's_sign": {"agree": 2, "disagree": 0}, "on_each_pair's_order": {"agree": 1, "disagree": 0}}, "HSE06-D3(BJ) against r²SCAN+rVV10": {"on_each_member's_sign": {"agree": 2, "disagree": 0}, "on_each_pair's_order": {"agree": 1, "disagree": 0}, "mean_difference": -0.28, "mean_absolute_difference_as_percent_of_the_mean_size": 7.8, "mean_absolute_difference_in_changes_between_members_as_percent_of_their_mean_size": 20.2}, "rev-vdW-DF2 against r²SCAN+rVV10": {"on_each_member's_sign": {"agree": 2, "disagree": 0}, "on_each_pair's_order": {"agree": 1, "disagree": 0}, "mean_difference": -1.43, "mean_absolute_difference_as_percent_of_the_mean_size": 39.8, "mean_absolute_difference_in_changes_between_members_as_percent_of_their_mean_size": 28.6}, "ωB97M-V against r²SCAN+rVV10": {"on_each_member's_sign": {"agree": 2, "disagree": 0}, "on_each_pair's_order": {"agree": 1, "disagree": 0}, "mean_difference": 0.11, "mean_absolute_difference_as_percent_of_the_mean_size": 3.1, "mean_absolute_difference_in_changes_between_members_as_percent_of_their_mean_size": 15.1}, "RPBE against r²SCAN+rVV10": {"on_each_member's_sign": {"agree": 2, "disagree": 0}, "on_each_pair's_order": {"agree": 1, "disagree": 0}, "mean_difference": -2.32, "mean_absolute_difference_as_percent_of_the_mean_size": 64.5, "mean_absolute_difference_in_changes_between_members_as_percent_of_their_mean_size": 16.8}}}, {"quantity": "the energy of the whole removal from the bulk crystal, in eV", "methods_and_checks": ["A model of a step in thermal atomic layer etching. Materials and reagents are varied systematically, so this pair needn't be a known or workable etch. Each value is the energy of its equation's right side less the left, so a large positive one is a very unfavourable step. What isn't in square brackets is a gas. Each gas is the one written molecule, though some would condense or form dimers, as those of Al and Ga do strongly. Plane-wave PAW DFT, with no zero-point terms. Learned potentials proposed the structures, r²SCAN+rVV10 converged them, and any other method is a single point on those. RPBE has no dispersion term, so can put a state that dispersion binds, as it does a large adsorbed molecule, far too high. This sort of step hasn't been checked against measurements on surfaces. With two or more ligands on the atom, one search alone can miss a far lower form. "], "members": [{"member": "1", "note": "[Ni's share of the crystal] + NH₃ → NiF₂(NH₃).", "r²SCAN+rVV10": 2.23, "HSE06-D3(BJ)": 1.98, "rev-vdW-DF2": 1.41, "RPBE": 0.68, "ωB97M-V": 2.22}, {"member": "2", "note": "[Ni's share of the crystal] + 2 NH₃ → NiF₂(NH₃)₂. In r²SCAN+rVV10 another spin of NiF₂(NH₃)₂ lies within 0.3 eV, which the other methods didn't calculate and may prefer. The Ni ion's spin changes, on which methods differ much. Its own record lists a doubt.", "r²SCAN+rVV10": 1.04, "HSE06-D3(BJ)": 1.03, "rev-vdW-DF2": -0.12, "RPBE": -0.31, "ωB97M-V": 1.2}], "agreement": {"margin": 0.03, "all methods but RPBE": {"on_each_member's_sign": {"agree": 1, "disagree": 1}, "on_each_pair's_order": {"agree": 1, "disagree": 0}}, "all methods": {"on_each_member's_sign": {"agree": 1, "disagree": 1}, "on_each_pair's_order": {"agree": 1, "disagree": 0}}, "HSE06-D3(BJ) against r²SCAN+rVV10": {"on_each_member's_sign": {"agree": 2, "disagree": 0}, "on_each_pair's_order": {"agree": 1, "disagree": 0}, "mean_difference": -0.13, "mean_absolute_difference_as_percent_of_the_mean_size": 8.0, "mean_absolute_difference_in_changes_between_members_as_percent_of_their_mean_size": 20.2}, "rev-vdW-DF2 against r²SCAN+rVV10": {"on_each_member's_sign": {"agree": 1, "disagree": 1}, "on_each_pair's_order": {"agree": 1, "disagree": 0}, "mean_difference": -0.99, "mean_absolute_difference_as_percent_of_the_mean_size": 60.6, "mean_absolute_difference_in_changes_between_members_as_percent_of_their_mean_size": 28.6}, "ωB97M-V against r²SCAN+rVV10": {"on_each_member's_sign": {"agree": 2, "disagree": 0}, "on_each_pair's_order": {"agree": 1, "disagree": 0}, "mean_difference": 0.075, "mean_absolute_difference_as_percent_of_the_mean_size": 5.2, "mean_absolute_difference_in_changes_between_members_as_percent_of_their_mean_size": 14.3}, "RPBE against r²SCAN+rVV10": {"on_each_member's_sign": {"agree": 1, "disagree": 1}, "on_each_pair's_order": {"agree": 1, "disagree": 0}, "mean_difference": -1.45, "mean_absolute_difference_as_percent_of_the_mean_size": 88.7, "mean_absolute_difference_in_changes_between_members_as_percent_of_their_mean_size": 16.8}}}]}